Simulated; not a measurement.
{"subject": "Segregation of Si to the Σ13 (31-40)[0001] symmetric tilt boundary of Ru (hcp)", "series": ["Guests at the Σ13 (31-40)[0001] symmetric tilt boundary of Ru (hcp), in which the guest changes", "Si at the grain boundaries of Ru (hcp), in which the boundary changes", "Si at the Σ13 (31-40)[0001] symmetric tilt boundary of hcp metals, in which the host changes"], "method": "Plane-wave PAW r²SCAN, at a cutoff of 450 eV, with no spin–orbit coupling, zero-point energy or entropy. The periodic cell has 144 sites and one guest for every 0.83 nm² of the boundary, 8.5 Å from its images. Its size is fixed, and its second boundary, whose atoms are held, is 12.0 Å away. The learned potential PET-MAD proposed forms at the boundary from 67 starts. r²SCAN relaxed 8 of those forms, mostly the likeliest to be lowest. The perfect crystal, in a cell of 96 sites, was searched likewise. The starts had the guest both on sites and in holes, and an atom that it replaces goes to the perfect crystal. A guest beside a vacancy wasn't tried, and a large one may lie lower there. Relaxations ran to 0.015 eV/Å, looser than the program's default, on 5 k-points with a Gaussian smearing of 0.25 eV. Each energy is a single point on 30 k-points, at a smearing of 0.15 eV, with a search for lower electronic states, extrapolated to no smearing. In those the program solves a few k-points and interpolates to the rest, which isn't its default, and the search's trials take a coarser mesh. The other cells' meshes are about as dense. The other methods are such single points on r²SCAN's lowest structures, scaled to their own volume of Ru: PBEsol (360 eV, lengths × 0.9954) and RPBE (360 eV, lengths × 1.0116). Neighbours are an element's atoms up to 1.25 times as far as its nearest. A segregation energy is a form's energy less that of the guest's lowest form in the perfect crystal, so a negative one means that the boundary binds it. Whether the guest would dissolve or precipitate isn't tested.", "known_errors": "In our tests on 14 cases in metals, twice the area moved the lowest segregation energy by 0.04 eV on average (6% of the mean size, and at most 0.20 eV), and the change in the work of separation by 0.05 eV on average (5% of the mean size, and at most 0.39 eV). Harder searches on other potentials found a form over 0.05 eV lower, in the bulk or at the boundary, in none of 40 random cases, and on the faces in 1 of 40.", "lab_check": "This sort missed its lab check, of segregation energies in metals. Differences between guests' enthalpies in one metal were off by 0.43 eV, or 139% of their measured size. The median of three of our higher-energy boundaries stood for a polycrystal. Ours is the lowest site's energy at 0 K, while a measurement is made hot, and averages over many sites.", "clean_boundary": {"method": "r²SCAN", "crystal": "hcp", "sigma": 13, "disorientation_deg": 27.8, "work_of_separation_J_m2": 5.06, "roomiest_hole_radius_A": 1.99, "roomiest_hole_radius_in_the_bulk_A": 1.89, "repeat_in_coincidence_cells": 1, "found_by": "A search of 13,219 trials on interatomic potentials, ranked by the learned PET-MAD, varied the grains' slide, the boundary's number of atoms and its repeat, at the crystal's composition. r²SCAN relaxed the lowest candidates, and this is the lowest of those that ended soundly, or the simplest that ties with it."}, "in_the_perfect_crystal": [{"form": "in place of Ru", "r²SCAN": {"site_without_the_guest": {"neighbours": "12 Ru at a mean 2.67 Å", "Voronoi_volume_A3": 13.5}, "guest_to_neighbours_A": {"Ru": [2.64, 2.64, 2.64, 2.64, 2.64, 2.64, 2.71, 2.71, 2.71, 2.71, 2.71, 2.71]}, "guest_Voronoi_volume_A3": 13.5, "largest_move_of_the_host_A": 0.02, "guest_Bader_charge_e": 0.35}}], "at_the_boundary": [{"form": "in place of Ru, 0.6 Å from the plane", "such_places_per_nm2": 4.81, "r²SCAN": {"site_without_the_guest": {"neighbours": "9 Ru at a mean 2.60 Å", "Voronoi_volume_A3": 13.9}, "guest_to_neighbours_A": {"Ru": [2.38, 2.46, 2.48, 2.54, 2.54, 2.54, 2.58, 2.58, 2.64]}, "guest_Voronoi_volume_A3": 13.2, "largest_move_of_the_host_A": 0.26, "guest_Bader_charge_e": 0.52, "segregation_energy_eV": -1.45}}, {"form": "in place of Ru, 1.8 Å from the plane (the tightest site)", "such_places_per_nm2": 4.81, "r²SCAN": {"site_without_the_guest": {"neighbours": "11 Ru at a mean 2.64 Å", "Voronoi_volume_A3": 13.3}, "guest_to_neighbours_A": {"Ru": [2.36, 2.49, 2.5, 2.54, 2.54, 2.61, 2.71, 2.71, 2.8, 2.8, 2.89]}, "guest_Voronoi_volume_A3": 13.1, "largest_move_of_the_host_A": 0.13, "guest_Bader_charge_e": 0.58, "segregation_energy_eV": -0.92}}, {"form": "in place of Ru, 0.7 Å from the plane", "such_places_per_nm2": 4.81, "r²SCAN": {"site_without_the_guest": {"neighbours": "11 Ru at a mean 2.66 Å", "Voronoi_volume_A3": 13.8}, "guest_to_neighbours_A": {"Ru": [2.54, 2.54, 2.58, 2.6, 2.64, 2.64, 2.67, 2.68, 2.75, 2.76, 2.76]}, "guest_Voronoi_volume_A3": 13.6, "largest_move_of_the_host_A": 0.11, "guest_Bader_charge_e": 0.38, "segregation_energy_eV": -0.66}}, {"form": "in place of Ru, 0.9 Å from the plane", "such_places_per_nm2": 4.81, "r²SCAN": {"site_without_the_guest": {"neighbours": "11 Ru at a mean 2.75 Å", "Voronoi_volume_A3": 14.9}, "guest_to_neighbours_A": {"Ru": [2.42, 2.53, 2.54, 2.65, 2.65, 2.71, 2.72, 2.8, 2.93, 2.95, 2.95]}, "guest_Voronoi_volume_A3": 14.4, "largest_move_of_the_host_A": 0.17, "guest_Bader_charge_e": 0.41, "segregation_energy_eV": -0.42}}, {"form": "in place of Ru, 3.0 Å from the plane", "such_places_per_nm2": 4.81, "r²SCAN": {"site_without_the_guest": {"neighbours": "12 Ru at a mean 2.67 Å", "Voronoi_volume_A3": 13.4}, "guest_to_neighbours_A": {"Ru": [2.5, 2.54, 2.6, 2.6, 2.6, 2.63, 2.63, 2.65, 2.73, 2.73, 2.88, 3.0]}, "guest_Voronoi_volume_A3": 13.3, "largest_move_of_the_host_A": 0.13, "guest_Bader_charge_e": 0.41, "segregation_energy_eV": -0.27}}, {"form": "in place of Ru, 2.5 Å from the plane", "such_places_per_nm2": 4.81, "r²SCAN": {"site_without_the_guest": {"neighbours": "11 Ru at a mean 2.68 Å", "Voronoi_volume_A3": 14.3}, "guest_to_neighbours_A": {"Ru": [2.5, 2.6, 2.6, 2.65, 2.65, 2.66, 2.69, 2.75, 2.75, 2.78, 2.78]}, "guest_Voronoi_volume_A3": 14.3, "largest_move_of_the_host_A": 0.15, "guest_Bader_charge_e": 0.4, "segregation_energy_eV": -0.22}}, {"form": "in place of Ru, 1.0 Å from the plane (the roomiest site)", "such_places_per_nm2": 4.81, "r²SCAN": {"site_without_the_guest": {"neighbours": "13 Ru at a mean 2.85 Å", "Voronoi_volume_A3": 15.9}, "guest_to_neighbours_A": {"Ru": [2.62, 2.66, 2.66, 2.68, 2.73, 2.73, 2.74, 2.86, 2.93, 2.94, 2.94, 3.22, 3.22]}, "guest_Voronoi_volume_A3": 15.7, "largest_move_of_the_host_A": 0.11, "guest_Bader_charge_e": 0.27, "segregation_energy_eV": -0.05}}], "lowest_form": {"segregation_energy_eV": {"r²SCAN": -1.45, "PBEsol": -1.47, "RPBE": -1.36}, "agreement": "The methods agree on the sign. In r²SCAN, PBEsol and RPBE the boundary binds the guest. They span 0.11 eV, or 7% of the largest."}, "cohesion": {"method": "The cell is parted at the weakest cut that was found for the clean boundary (others may be as weak) by 13 Å of vacuum, with a dipole correction, and relaxed. The change in the work of separation is the guest's energy on the faces less that in its lowest form at the boundary (Rice and Wang's measure), so a positive one strengthens it and a negative one embrittles it. This is ideal brittle parting, with no plasticity, and it matters only as far as the guest gathers there. r²SCAN relaxed 4 of the potential's forms on the faces.", "lab_check": "This sort passed its lab check, of the sign of a guest's effect on cohesion in metals. Most of those measurements are loose, and the size of the change is unchecked.", "doubts": ["Some of these results are doubtful; see the notes after them."], "with_the_guest_in_its_lowest_form_on_or_just_under_either_face": {"form": "added, 0.3 Å beyond the outermost plane of a face", "r²SCAN": {"guest_to_neighbours_A": {"Ru": [2.48, 2.53, 2.53, 2.55, 2.55, 2.56, 2.63]}, "largest_move_of_the_host_A": 0.08, "guest_Bader_charge_e": 0.24, "change_in_work_function_eV": 0.16, "segregation_energy_eV": -1.89}, "change_in_work_of_separation_eV_per_guest": {"r²SCAN": -0.44, "PBEsol": -0.49, "RPBE": -0.35}, "at_this_coverage": {"r²SCAN": {"J_m2": -0.08, "percent_of_the_clean_work": -1.7}}, "agreement": "The methods agree on the sign. In r²SCAN, PBEsol and RPBE it lowers the work of separation of the boundary. They span 0.14 eV, or 29% of the largest."}, "with_the_guest_left_where_that_cut_finds_it": {"form": "in place of Ru, 0.2 Å beneath the outermost plane of a face", "r²SCAN": {"site_without_the_guest": {"neighbours": "5 Ru at a mean 2.56 Å"}, "guest_to_neighbours_A": {"Ru": [2.4, 2.45, 2.47, 2.47, 2.51]}, "largest_move_of_the_host_A": 0.08, "guest_Bader_charge_e": 0.33, "change_in_work_function_eV": 0.12, "segregation_energy_eV": -1.66}, "change_in_work_of_separation_eV_per_guest": {"r²SCAN": -0.21, "PBEsol": -0.19, "RPBE": -0.08}, "at_this_coverage": {"r²SCAN": {"J_m2": -0.04, "percent_of_the_clean_work": -0.8}}, "agreement": "The methods agree on the sign. In r²SCAN, PBEsol and RPBE it lowers the work of this parting, which isn't the easiest. They span 0.13 eV, or 62% of the largest."}, "notes_on_the_results": {"doubts": ["In r²SCAN and RPBE, on the faces, the cell without the guest is magnetic, which may be an artefact."]}}, "structure": {"about": "The lowest form at the boundary, relaxed in r²SCAN, in Å, from the guest outwards. The boundary is normal to z.", "cell": [[8.525, 0.0, 0.0], [4.262, 9.75, 0.0], [0.0, 0.0, 23.99]], "atoms": "Si 0.00 0.00 0.00; Ru 0.00 0.64 2.29; Ru 0.00 -1.90 -1.57; Ru 0.00 0.87 -2.33; Ru -2.16 -0.33 -1.29; Ru 2.16 -0.32 -1.29; Ru 0.00 2.54 -0.04; Ru -2.16 -0.62 1.28; Ru 2.16 -0.62 1.28; Ru 0.00 -2.16 1.52; Ru -2.17 2.06 1.67; Ru 2.17 2.06 1.67; Ru -2.12 2.30 -1.80; Ru 2.12 2.30 -1.80; Ru 2.17 -2.96 -0.30; Ru -2.17 -2.96 -0.30; Ru 0.00 3.15 2.84; Ru 4.26 0.27 0.05; Ru 0.00 -1.05 -4.19; Ru -2.13 -2.19 -3.10; Ru 2.13 -2.19 -3.10; Ru 0.00 -1.33 4.16; Ru 2.12 0.17 3.83; Ru -2.12 0.17 3.83; Ru -2.13 0.45 -3.87; Ru 2.13 0.45 -3.87; Ru 0.00 3.42 -2.90; Ru -2.13 -2.48 3.12; Ru 2.13 -2.49 3.12; Ru 0.00 -4.43 -1.18; Ru 2.11 4.17 -0.01; Ru -2.11 4.17 -0.01; Ru 0.00 -4.60 1.20; Ru -4.26 -1.84 -1.57; Ru 4.26 0.56 2.45; Ru 4.26 0.87 -2.40; Ru -4.26 -2.10 1.52; Ru 4.26 2.70 -0.17; Ru 0.00 1.28 4.92; Ru 0.00 -3.65 -3.67; Ru 0.00 1.57 -4.95; Ru 0.00 -3.93 3.67; Ru 2.13 2.76 4.38; Ru -2.13 2.76 4.38; Ru -2.13 4.67 2.60; Ru 2.13 4.67 2.60; Ru 2.13 3.06 -4.42; Ru -2.13 3.06 -4.42; Ru -2.13 -4.80 -2.58; Ru 2.13 -4.80 -2.58; Ru 4.26 3.15 2.88; Ru -4.26 -1.05 -4.21; Ru -4.26 -1.33 4.20; Ru 4.26 3.44 -2.92; Ru -4.26 -4.44 -1.18; Ru 2.13 -1.44 -5.72; Ru -2.13 -1.44 -5.72; Ru 2.12 -1.74 5.70; Ru -2.12 -1.74 5.70; Ru -4.26 -4.55 1.19; Ru 4.26 1.29 4.95; Ru -4.26 -3.65 -3.67; Ru 4.26 1.58 -4.97; Ru 0.00 3.89 5.50; Ru 0.00 -0.31 -6.81; Ru 0.00 -0.62 6.80; Ru -2.13 0.88 6.44; Ru 2.13 0.88 6.44; Ru -4.26 -3.93 3.69; Ru -2.13 -4.05 -5.17; Ru 2.13 -4.05 -5.17; Ru 0.00 -2.92 -6.27; Ru 2.13 1.20 -6.48; Ru 0.00 4.19 -5.52; Ru -2.13 1.20 -6.48; Ru 0.00 -3.22 6.25; Ru -2.13 -4.35 5.17; Ru 2.13 -4.35 5.17; Ru 0.00 2.00 7.54; Ru 0.00 2.33 -7.59; Ru 4.26 3.89 5.50; Ru -4.26 -0.31 -6.81; Ru -4.26 -0.62 6.81; Ru -4.26 -2.91 -6.27; Ru -2.13 3.49 7.01; Ru 2.13 3.49 7.01; Ru 4.26 4.19 -5.52; Ru -4.26 -3.23 6.26; Ru -2.13 3.80 -7.02; Ru 2.13 3.80 -7.02; Ru 2.13 -0.71 -8.31; Ru -2.13 -0.71 -8.31; Ru 2.13 -1.03 8.30; Ru -2.13 -1.03 8.30; Ru -2.13 -3.30 -7.77; Ru 2.13 -3.30 -7.77; Ru -2.13 -3.63 7.77; Ru 2.13 -3.63 7.77; Ru 4.26 2.01 7.55; Ru 4.26 2.33 -7.60; Ru 0.00 -2.15 -8.87; Ru 0.00 -2.51 8.89; Ru 0.00 4.62 8.10; Ru 0.00 0.10 9.39; Ru 0.00 0.47 -9.39; Ru 0.00 -4.81 -8.11; Ru 2.13 1.60 9.05; Ru -2.13 1.60 9.05; Ru 2.13 1.98 -9.12; Ru -2.13 1.98 -9.12; Ru -4.26 -2.15 -8.87; Ru -4.26 -2.51 8.89; Ru 4.26 4.62 8.10; Ru 4.26 0.10 9.40; Ru 4.26 0.47 -9.39; Ru -4.26 -4.81 -8.11; Ru 0.00 2.74 10.15; Ru 2.13 4.19 9.59; Ru -2.13 4.19 9.59; Ru 2.13 4.57 -9.53; Ru -2.13 4.57 -9.53; Ru 0.00 3.10 -10.37; Ru 2.13 -2.52 -10.48; Ru -2.13 -2.52 -10.48; Ru 2.13 -0.08 -10.79; Ru -2.13 -0.08 -10.79; Ru 2.13 -2.89 10.42; Ru -2.13 -2.89 10.42; Ru 2.13 -0.31 10.82; Ru -2.13 -0.31 10.82; Ru 4.26 2.74 10.15; Ru 0.00 -4.01 -10.68; Ru 0.00 -4.41 10.68; Ru 4.26 3.10 -10.37; Ru 0.00 -1.77 11.66; Ru 0.00 0.87 11.97; Ru -4.26 -4.01 -10.68; Ru 2.13 2.35 11.77; Ru -2.13 2.35 11.77; Ru -4.26 -4.41 10.68; Ru -4.26 -1.77 11.66; Ru 4.26 0.87 11.97; Ru 2.13 4.79 -11.92; Ru -2.13 4.79 -11.92"}, "run_times": ["relaxations with the learned potential PET-MAD, which propose the guest's sites, 3 runs (96 to 144 atoms): 144 to 218 s each on 16 vCPUs (AMD EPYC, Intel Xeon).", "r²SCAN relaxation, 13 runs (96 to 145 atoms): 79 to 2,550 s each on 8 vCPUs (AMD EPYC, Intel Xeon).", "r²SCAN single point, with a search for lower electronic states, in the DFT code, 2 runs (96 atoms): 659 to 755 s each on 8 vCPUs (AMD EPYC).", "PBEsol stresses of the perfect crystal, for its lattice, in the DFT code (2 atoms): 13 s on 16 vCPUs (AMD EPYC).", "PBEsol single point, with a search for lower electronic states, in the DFT code, 2 runs (96 atoms): 295 to 334 s each on 8 vCPUs (AMD EPYC).", "RPBE stresses of the perfect crystal, for its lattice, in the DFT code (2 atoms): 13 s on 16 vCPUs (AMD EPYC).", "RPBE single point, with a search for lower electronic states, in the DFT code, 2 runs (96 atoms): 255 to 441 s each on 8 vCPUs (AMD EPYC).", "r²SCAN single point, with a search for lower electronic states, in the DFT code, 8 runs (144 atoms): 950 to 3,869 s each on 16 vCPUs (AMD EPYC, Intel Xeon).", "PBEsol single point, with a search for lower electronic states, in the DFT code (144 atoms): 677 s on 16 vCPUs (Intel Xeon).", "PBEsol single point, with a search for lower electronic states, in the DFT code, 2 runs (144 atoms): 25 to 36 s each on one H200.", "RPBE single point, with a search for lower electronic states, in the DFT code (144 atoms): 1,771 s on 16 vCPUs (Intel Xeon).", "RPBE single point, with a search for lower electronic states, in the DFT code, 2 runs (144 atoms): 23 to 73 s each on one H200.", "r²SCAN relaxation (144 atoms): 37 s on one H200.", "r²SCAN relaxation, 4 runs (144 to 145 atoms): 2,041 to 4,424 s each on 16 vCPUs (AMD EPYC, Intel Xeon).", "r²SCAN relaxation, in which at least one calculation stopped for want of memory: 1,332 s on 16 vCPUs (Intel Xeon).", "r²SCAN relaxation (144 atoms): 707 s on 32 vCPUs (AMD EPYC).", "r²SCAN single point, with a search for lower electronic states, in the DFT code (144 atoms): 160 s on one H200.", "r²SCAN single point, with a search for lower electronic states, in the DFT code, 3 runs (144 to 145 atoms): 188 to 232 s each on one H100.", "PBEsol single point, with a search for lower electronic states, in the DFT code, 2 runs (144 to 145 atoms): 37 to 41 s each on one H100.", "RPBE single point, with a search for lower electronic states, in the DFT code, 2 runs (144 to 145 atoms): 74 to 76 s each on one H100."]}